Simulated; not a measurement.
{"material": "Fm-3m LaN(100) on F-43m SiGe(110)", "family": "junctions of semiconductors and insulators", "design": {"substrate": "SiGe", "film": "LaN", "fit": 1}, "method": "One abrupt interface between two stoichiometric slabs in vacuum, at 0 K, with the film strained to the substrate. Indices are on the axes of each space group's standard setting. Each crystal was relaxed beforehand in r²SCAN+rVV10 in VASP. The learned potential PET-MAD ranked its faces and endings, and with D3 chose the arrangement, and but for magnetic metals and some other magnets set the film's thinning and inner displacements and each slab's far face, which DFT holds as they are. r²SCAN+rVV10 in our DFT code (PAW, 480 eV, dipole correction) relaxed up to 6 Å on each side of the interface, and the same atoms of each slab alone, for up to three pairs of endings. The values are those of the pair with the highest work of separation less the cost of its two cuts, which is the potential's less what the bare slabs gain in DFT. Band edges are those of the unstrained bulk crystals in HSE06, plus any spin–orbit shift from r²SCAN in VASP, lined up by the atoms' potentials in each slab's middle, and followed to the interface along any field there.", "check_against_measurements": {"summary": "The valence offsets were compared with published measurements on 103 pairs, whatever face was measured, and the conduction offsets on 40, many of them derived from measured gaps. They were 0.91 and 0.93 eV off (root mean square). Half of the valence offsets were within 0.38 eV, but 19 missed by over 1 eV, and the worst by 3.9 eV. Sorted afterwards, those with a face that is said to be made neutral by a partly filled plane, or with a warning of a field, did no better than predicting no change, and those with a gap of over 6 eV were about 1.2 eV off. The work and the dipole are unchecked. About a fifth of the library was added after this comparison: most of its magnets, ordered alloys and semimetals, every crystal of over 24 atoms, and those with Pr, Nd or a noble gas.", "properties": {"valence offset": {"bar": "missed, with a mean error in a change of 0.92 eV, against a bar of 0.35 and 1.76 for predicting no change", "least_change_taken_as_resolved": "0.95 eV"}, "conduction offset": {"bar": "missed, with a mean error in a change of 0.70 eV, against a bar of 0.35 and 1.42 for predicting no change", "least_change_taken_as_resolved": "0.95 eV"}}}, "known_limit": "Our DFT code often warns that a k-mesh, which is shifted off Γ, lacks the crystal's symmetry. For 107 bulk crystals with that warning, the HSE06 gaps were within 0.1 eV of VASP's. Its effect on the slabs is untested.", "warnings": ["Nothing tests how far the two crystals would react in time, or whether this interface could be grown. Other faces, endings or oxygen contents can give very different values."], "caution": "Some of these results are doubtful; see the notes after them.", "substrate": {"formula": "SiGe", "space_group": "F-43m", "lattice_lengths_A": [5.53, 5.53, 5.53], "face": "(110)", "cells_in_the_ending": 1, "outer_planes_before_relaxing": "SiGe, SiGe at 2.0 Å", "on_the_relaxed_bare_face": "each element's outermost atom lies at a depth of 0.0 Å for Ge and 0.8 Å for Si", "hse06_gap_eV": 1.01, "r2scan_rvv10_gap_without_spin_orbit_coupling_eV": 0.72, "spin_orbit_coupling_included": true, "bare_ionisation_energy_eV": 5.11, "bare_electron_affinity_eV": 4.1}, "film": {"formula": "LaN", "space_group": "Fm-3m", "lattice_lengths_A": [5.29, 5.29, 5.29], "face": "(100)", "cells_in_the_ending": 1, "outer_planes_before_relaxing": "LaN, LaN at 2.6 Å", "on_the_relaxed_bare_face": "each element's outermost atom lies at a depth of 0.0 Å for La and 0.1 Å for N", "note": "The lattice lengths are the unstrained crystal's, and the bare levels the strained film's.", "hse06_gap_eV": 0.64, "r2scan_rvv10_gap_without_spin_orbit_coupling_eV": 0.13, "spin_orbit_coupling_included": true, "bare_ionisation_energy_eV": 3.48, "bare_electron_affinity_eV": 2.84}, "fit": "3 cells of LaN(100) on 2 of SiGe(110), with [011] along [1-10], in 43.3 Å² and 106 atoms; the film is strained by +4.5% and −1.4% in the plane and −0.8% along its normal", "values": {"valence_offset_eV": -0.85, "conduction_offset_eV": -1.22, "work_of_separation_J_per_m2": 1.35, "shortest_distance_across_A": 1.71, "interface_dipole_eV": -2.48, "alignment": "a broken gap (type III), with the lower conduction edge in LaN and the higher valence edge in SiGe"}, "standard_errors": {"valence_offset_eV": 0.2, "conduction_offset_eV": 0.2, "interface_dipole_eV": 0.2}, "definitions": {"valence_offset_eV": "The film's valence edge less the substrate's.", "conduction_offset_eV": "The film's conduction edge less the substrate's.", "work_of_separation_J_per_m2": "The energy to part the interface into two relaxed slabs, with the film still strained.", "shortest_distance_across_A": "The shortest distance between an atom of the substrate and one of the film.", "interface_dipole_eV": "How far joining raises the film's levels against the substrate's, from where a common vacuum level puts them.", "standard_errors": "Rough allowances for tied endings, a field in a slab, charge in r²SCAN's bands or a semimetal's gap on the k-mesh. They aren't statistical, and leave out the method's own error."}, "search": ["the learned potential PET-MAD, with D3's dispersion, relaxed 32 placings, and has a work of separation of 1.50 J/m² for this one", "SiGe ends, before relaxing and in one cell of its face, in SiGe, SiGe at 2.0 Å", "LaN ends, before relaxing and in one cell of its face, in LaN, LaN at 2.6 Å", "the far face of SiGe, away from the interface, is capped with hydrogen, which the count of atoms includes"], "other_endings": [], "bonding": "shortest distance across 1.71 Å (N–Si, the film's atom first); contacts within 1.17 times their covalent radii and 0.7 Å of both atoms' shortest: N–Si 2.3 per nm² at 1.71 Å, La–Ge 6.9 per nm² at 3.08–3.31 Å, La–Si 4.6 per nm² at 3.28–3.40 Å", "structure": {"cell_A": [[3.911, 0.0, 0.0], [0.0, 11.061, 0.0], [0.0, 0.0, 60.48]], "symbols": "Ge Si Ge Si Ge Si Ge Si Ge Si Ge Si Ge Si Ge Si Ge Si Ge Si Ge Si Ge Si H H Ge Si Ge Si Ge Si Ge Si Ge Si Ge Si Ge Si Ge Si Ge Si Ge Si Ge Si Ge Si H H La N La N La N La N La N La N La N La N La N La N La N La N La N La N La N La N La N La N La N La N La N La N La N La N La N La N La N", "substrate_atoms": 52, "positions_from_the_learned_potential_A": [[1.96, 2.75, 8.46], [0.01, 1.4, 8.44], [0.01, 0.0, 10.38], [1.96, 4.15, 10.38], [1.96, 2.77, 12.33], [0.0, 1.38, 12.33], [0.0, 0.0, 14.29], [1.96, 4.15, 14.29], [1.96, 2.77, 16.24], [0.0, 1.38, 16.24], [0.0, 5.53, 18.2], [1.96, 4.15, 18.2], [1.96, 2.77, 20.15], [0.0, 1.38, 20.15], [0.0, 0.0, 22.11], [1.96, 4.15, 22.11], [1.96, 2.77, 24.06], [0.0, 1.38, 24.06], [0.0, 10.99, 25.95], [1.94, 4.17, 26.01], [1.95, 2.72, 27.91], [3.9, 1.35, 27.85], [3.83, 11.06, 29.73], [2.01, 4.11, 29.83], [1.96, 3.64, 7.21], [0.01, 0.52, 7.24], [1.96, 8.28, 8.46], [0.01, 6.93, 8.44], [0.01, 5.53, 10.38], [1.96, 9.68, 10.38], [1.96, 8.3, 12.33], [0.0, 6.91, 12.33], [0.0, 5.53, 14.29], [1.96, 9.68, 14.29], [1.96, 8.3, 16.24], [0.0, 6.91, 16.24], [0.0, 11.06, 18.2], [1.96, 9.68, 18.2], [1.96, 8.3, 20.15], [0.0, 6.91, 20.15], [0.0, 5.53, 22.11], [1.96, 9.68, 22.11], [1.96, 8.3, 24.06], [0.0, 6.91, 24.06], [3.9, 5.58, 26.05], [1.96, 9.61, 26.11], [1.95, 8.36, 28.22], [3.91, 6.97, 28.02], [0.05, 5.49, 29.83], [1.86, 9.79, 30.38], [1.96, 9.17, 7.21], [0.01, 6.05, 7.24], [0.02, 0.17, 53.27], [1.66, 9.36, 53.18], [1.91, 9.38, 50.77], [3.86, 0.17, 50.83], [3.85, 0.16, 48.2], [1.9, 9.38, 48.2], [1.9, 9.38, 45.58], [3.85, 0.16, 45.58], [3.85, 0.16, 42.95], [1.9, 9.38, 42.95], [1.9, 9.38, 40.33], [3.85, 0.16, 40.33], [3.85, 0.16, 37.7], [1.9, 9.38, 37.7], [1.88, 9.35, 35.17], [3.81, 0.06, 35.14], [3.79, 0.31, 32.68], [1.83, 9.3, 32.04], [0.02, 7.54, 53.27], [1.66, 5.67, 53.18], [1.91, 5.69, 50.77], [3.86, 7.54, 50.83], [3.85, 7.54, 48.2], [1.9, 5.69, 48.2], [1.9, 5.69, 45.58], [3.85, 7.54, 45.58], [3.85, 7.54, 42.95], [1.9, 5.69, 42.95], [1.9, 5.69, 40.33], [3.85, 7.54, 40.33], [3.85, 7.54, 37.7], [1.9, 5.69, 37.7], [1.96, 5.67, 35.14], [3.81, 7.62, 35.05], [3.82, 7.4, 32.46], [1.75, 5.81, 32.8], [0.02, 3.85, 53.27], [1.66, 1.98, 53.18], [1.91, 2.0, 50.77], [3.86, 3.86, 50.83], [3.85, 3.85, 48.2], [1.9, 2.01, 48.2], [1.9, 2.01, 45.58], [3.85, 3.85, 45.58], [3.85, 3.85, 42.95], [1.9, 2.01, 42.95], [1.9, 2.01, 40.33], [3.85, 3.85, 40.33], [3.85, 3.85, 37.7], [1.9, 2.01, 37.7], [1.94, 2.08, 35.2], [3.89, 3.83, 35.13], [0.19, 3.84, 32.46], [1.75, 1.86, 32.82]], "relaxed_positions_A": [[1.96, 2.75, 8.46], [0.01, 1.4, 8.44], [0.01, 0.0, 10.38], [1.96, 4.15, 10.38], [1.96, 2.77, 12.33], [0.0, 1.38, 12.33], [0.0, 0.0, 14.29], [1.96, 4.15, 14.29], [1.96, 2.77, 16.24], [0.0, 1.38, 16.24], [0.0, 5.53, 18.2], [1.96, 4.15, 18.2], [1.96, 2.77, 20.15], [0.0, 1.38, 20.15], [0.0, 0.0, 22.11], [1.96, 4.15, 22.11], [1.96, 2.77, 24.06], [0.0, 1.38, 24.06], [-0.0, 11.04, 25.98], [1.95, 4.11, 26.06], [1.9, 2.73, 28.06], [3.84, 1.33, 27.94], [3.6, 10.58, 29.51], [1.97, 4.29, 29.85], [1.96, 3.64, 7.21], [0.01, 0.52, 7.24], [1.96, 8.28, 8.46], [0.01, 6.93, 8.44], [0.01, 5.53, 10.38], [1.96, 9.68, 10.38], [1.96, 8.3, 12.33], [0.0, 6.91, 12.33], [0.0, 5.53, 14.29], [1.96, 9.68, 14.29], [1.96, 8.3, 16.24], [0.0, 6.91, 16.24], [0.0, 11.06, 18.2], [1.96, 9.68, 18.2], [1.96, 8.3, 20.15], [0.0, 6.91, 20.15], [0.0, 5.53, 22.11], [1.96, 9.68, 22.11], [1.96, 8.3, 24.06], [0.0, 6.91, 24.06], [3.92, 5.53, 26.04], [1.96, 9.67, 26.06], [2.08, 8.39, 28.15], [4.02, 6.95, 27.97], [-0.0, 5.68, 29.94], [1.64, 9.8, 30.61], [1.96, 9.17, 7.21], [0.01, 6.05, 7.24], [-0.1, 0.31, 53.4], [1.53, 9.5, 53.31], [1.79, 9.52, 50.9], [3.73, 0.32, 50.96], [3.73, 0.31, 48.33], [1.77, 9.53, 48.33], [1.77, 9.53, 45.71], [3.73, 0.31, 45.71], [3.73, 0.31, 43.08], [1.77, 9.53, 43.08], [1.77, 9.53, 40.46], [3.73, 0.31, 40.46], [3.73, 0.31, 37.83], [1.77, 9.53, 37.83], [1.75, 9.52, 35.19], [3.63, 0.2, 35.13], [3.59, 0.53, 32.66], [1.64, 9.45, 32.28], [-0.1, 7.69, 53.4], [1.53, 5.82, 53.31], [1.79, 5.84, 50.9], [3.73, 7.69, 50.96], [3.73, 7.68, 48.33], [1.77, 5.84, 48.33], [1.77, 5.84, 45.71], [3.73, 7.68, 45.71], [3.73, 7.68, 43.08], [1.77, 5.84, 43.08], [1.77, 5.84, 40.46], [3.73, 7.68, 40.46], [3.73, 7.68, 37.83], [1.77, 5.84, 37.83], [1.85, 5.84, 35.25], [3.65, 7.76, 35.18], [3.69, 7.52, 32.57], [1.65, 5.95, 32.94], [-0.1, 4.0, 53.4], [1.53, 2.13, 53.31], [1.79, 2.15, 50.9], [3.73, 4.0, 50.96], [3.73, 4.0, 48.33], [1.77, 2.15, 48.33], [1.77, 2.15, 45.71], [3.73, 4.0, 45.71], [3.73, 4.0, 43.08], [1.77, 2.15, 43.08], [1.77, 2.15, 40.46], [3.73, 4.0, 40.46], [3.73, 4.0, 37.83], [1.77, 2.15, 37.83], [1.81, 2.22, 35.25], [3.78, 3.96, 35.23], [0.12, 4.04, 32.55], [1.58, 2.01, 32.88]], "largest_force_eV_per_A": 0.065}, "notes_on_the_results": {"warnings": ["Alone, the slab of SiGe has states deep in its gap, as a face that isn't fully reconstructed does. Its bare levels, the dipole and the work may therefore be far from a real surface's, and so may the line-up where the crystals hardly bond.", "In r²SCAN's narrower gaps the two crystals' bands overlap, so charge that passes between them may make the offsets too small."]}, "run_times": ["structure search with the learned potential PET-MAD and D3 (106 atoms): 264 s on 16 vCPUs (AMD EPYC).", "r²SCAN+rVV10 potentials and edges of a bulk crystal in our DFT code, 2 runs (2 atoms): 3 s each on 16 vCPUs (AMD EPYC).", "HSE06 band edges of a bulk crystal in our DFT code, 2 runs (2 atoms): 4 s each on 16 vCPUs (AMD EPYC).", "r²SCAN+rVV10 relaxation of a slab in our DFT code, 3 runs (52 to 106 atoms): 34 to 436 s each on 16 vCPUs (AMD EPYC).", "r²SCAN+rVV10 single point of a slab in our DFT code, 3 runs (52 to 106 atoms): 29 to 161 s each on 16 vCPUs (AMD EPYC)."]}